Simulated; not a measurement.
{"series": "Adsorption of the hydrides of group 16 on fluorinated α-Al₂O₃(0001), with 15.3 bridging F per nm², beyond DFT", "what_changes": "the element", "about": "These values are gathered from the members' own records, and the series may have further members that aren't given here. A pair of members is compared in the methods that have both. The methods disagree on it if two put it in opposite orders, each by more than any stated margin, and it's otherwise too close to tell if one is within that margin. Signs are counted likewise. A percentage is null where the mean size is within the margin. Agreement between methods doesn't show that they're right.", "quantities": [{"quantity": "adsorption energy, in eV", "methods_and_checks": ["Plane-wave PAW DFT, with one adsorbate in a periodic slab's cell. A learned potential proposed the poses, r²SCAN+rVV10 relaxed the best, and the other functionals took its lowest structure, which they relaxed again on metals and left as it was elsewhere, so another form may be lower in them. Each value is for the lowest structure found in which the adsorbate stays whole, counted from the clean slab and the free adsorbate, and is negative for binding. A member that reacted in every start, or in effect in its lowest structure, is missing. Reactions weren't searched for and no barrier was calculated, so a member with no remark on a lower product may be only metastable too. Members can also differ in their cell, as each one's coverage shows, and unlike surfaces in their slab's thickness and in how fully they're ended. The methods beyond DFT are single points on r²SCAN+rVV10's structures. The RPA takes the whole slab and PBEsol's orbitals, and rSE adds renormalised single excitations. A CCSD(T)-corrected value is RPA+rSE's on the slab, or failing that r²SCAN+rVV10's, plus CCSD(T)'s difference from it on a capped cluster."], "members": [{"member": "H2O", "note": "0.7 per nm²; no bond to the surface; in r²SCAN+rVV10 its class is unchecked against measurements; in RPA+rSE its class is unchecked against measurements", "RPA+rSE": -0.13, "RPA": -0.09, "r²SCAN+rVV10": -0.16, "rev-vdW-DF2": -0.12, "RPBE-D3": -0.11, "HSE06-D3": -0.13, "ωB97M-V": -0.15}, {"member": "H2S", "note": "0.7 per nm²; no bond to the surface; in r²SCAN+rVV10 its class is unchecked against measurements; in RPA+rSE its class is unchecked against measurements", "RPA+rSE": -0.13, "RPA": -0.1, "r²SCAN+rVV10": -0.15, "rev-vdW-DF2": -0.14, "RPBE-D3": -0.17, "HSE06-D3": -0.2, "ωB97M-V": -0.16}], "agreement": {"margin": 0.05, "all methods": {"on_each_member's_sign": {"agree": 2, "disagree": 0}, "on_each_pair's_order": {"agree": 0, "disagree": 0, "too_close_to_tell": 1}}, "RPA against RPA+rSE": {"on_each_member's_sign": {"agree": 2, "disagree": 0}, "on_each_pair's_order": {"agree": 0, "disagree": 0, "too_close_to_tell": 1}, "mean_difference": 0.035, "mean_absolute_difference_as_percent_of_the_mean_size": 26.9, "mean_absolute_difference_in_changes_between_members_as_percent_of_their_mean_size": null}, "r²SCAN+rVV10 against RPA+rSE": {"on_each_member's_sign": {"agree": 2, "disagree": 0}, "on_each_pair's_order": {"agree": 0, "disagree": 0, "too_close_to_tell": 1}, "mean_difference": -0.025, "mean_absolute_difference_as_percent_of_the_mean_size": 19.2, "mean_absolute_difference_in_changes_between_members_as_percent_of_their_mean_size": null}, "rev-vdW-DF2 against RPA+rSE": {"on_each_member's_sign": {"agree": 2, "disagree": 0}, "on_each_pair's_order": {"agree": 0, "disagree": 0, "too_close_to_tell": 1}, "mean_difference": 0.0, "mean_absolute_difference_as_percent_of_the_mean_size": 7.7, "mean_absolute_difference_in_changes_between_members_as_percent_of_their_mean_size": null}, "RPBE-D3 against RPA+rSE": {"on_each_member's_sign": {"agree": 2, "disagree": 0}, "on_each_pair's_order": {"agree": 0, "disagree": 0, "too_close_to_tell": 1}, "mean_difference": -0.01, "mean_absolute_difference_as_percent_of_the_mean_size": 23.1, "mean_absolute_difference_in_changes_between_members_as_percent_of_their_mean_size": null}, "HSE06-D3 against RPA+rSE": {"on_each_member's_sign": {"agree": 2, "disagree": 0}, "on_each_pair's_order": {"agree": 0, "disagree": 0, "too_close_to_tell": 1}, "mean_difference": -0.035, "mean_absolute_difference_as_percent_of_the_mean_size": 26.9, "mean_absolute_difference_in_changes_between_members_as_percent_of_their_mean_size": null}, "ωB97M-V against RPA+rSE": {"on_each_member's_sign": {"agree": 2, "disagree": 0}, "on_each_pair's_order": {"agree": 0, "disagree": 0, "too_close_to_tell": 1}, "mean_difference": -0.025, "mean_absolute_difference_as_percent_of_the_mean_size": 19.2, "mean_absolute_difference_in_changes_between_members_as_percent_of_their_mean_size": null}}}]}